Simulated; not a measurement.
{"property": "wetting of a surface by a metal: the energies of its first pseudomorphic layers", "metal": "Cu", "substrate": "Re(0001)", "series": ["Whole layers on Re(0001), by the metal", "Whole layers of Cu, by the substrate"], "slab": "The slab was cut from the bulk crystal, and its lowest 2 atoms are held. Its cell has 8 atoms.", "method": "Plane-wave PAW DFT, with a dipole correction, a 17×17 k-mesh and 0.15 eV of Gaussian smearing, from which the energies are extrapolated to none. r²SCAN+rVV10 (cutoff 450 eV) chose the structures. PBEsol (420 eV), rev-vdW-DF2 (420 eV) and RPBE (420 eV) relaxed those again wherever they give a value, with no wider search. Each of these has its own lattice constant, with r²SCAN+rVV10's c/a. In the DFT code each final energy had a search for lower electronic states with collinear spins, which doesn't try every magnetic order. There is no spin–orbit, zero-point or thermal term, and no vibrations were calculated. The free atom is in each method's lowest state, which needn't be the real atom's.", "search": "Each layer has one atom in the face's smallest cell. It was relaxed from each deep hollow of the best stack so far. Each method then relaxed the best again from a shifted start with no symmetry, while the other places may be saddles. The buried layer began as the first, with its atom and the substrate's top one swapped. The face's smallest cell allows nothing with a longer period, such as a slightly denser or looser layer, a dislocation, a ripple, or an alloy or antiferromagnetic order within a layer, any of which could lie lower. The clean face is unreconstructed too, which favours wetting where the real one reconstructs.", "definitions": "A layer's energy is the best stack's with it less the best without it, for each atom, over the unstrained bulk metal. If the first is negative, a whole layer is lower than large islands on this bare surface, so the metal wets it in equilibrium. If it's positive, this pseudomorphic layer alone doesn't wet.", "known_errors": "This method missed our own mark against measurements. In r²SCAN+rVV10 the first layer's sign gave the observed growth in 29 of 35 pairs, and wrongly said 'wets' in 1 and 'does not wet' in 5, while guessing that metals alone are wetted gets 29. Most of the latter misses are cobalt's. Real growth needn't be in equilibrium, and no nitride or carbide was among those pairs. On twelve of their own faces, metals' layers, which should be zero, were within 0.04 eV of it (about 1% of their cohesive energies). The smallest cell can hold a layer that isn't stable. Growing a stack layer by layer can miss a lower one. ", "layers'_energies_over_the_bulk_metal_eV": {"layer 1": {"r²SCAN+rVV10": -0.08, "PBEsol": -0.12, "rev-vdW-DF2": -0.17, "RPBE": -0.17}, "layer 2": {"r²SCAN+rVV10": 0.0, "PBEsol": 0.03, "rev-vdW-DF2": 0.0, "RPBE": -0.03}, "layer 3": {"r²SCAN+rVV10": 0.13, "PBEsol": 0.13, "rev-vdW-DF2": 0.1, "RPBE": 0.07}}, "agreement_on_the_sign": {"layer 1": "all 4 methods agree", "layer 2": "too close to tell, as a value is within 0.04 eV of zero", "layer 3": "all 4 methods agree"}, "first_layer's_change_of_the_surface_energy_J_per_m2": {"r²SCAN+rVV10": -0.2, "PBEsol": -0.3, "rev-vdW-DF2": -0.42, "RPBE": -0.42}, "first_layer's_binding_against_free_atoms_eV": {"r²SCAN+rVV10": 4.22, "PBEsol": 4.2, "rev-vdW-DF2": 3.77, "RPBE": 3.21}, "first_layer_buried_under_the_substrate's_top_layer_over_lying_on_it_eV": {"r²SCAN+rVV10": 1.09, "PBEsol": 1.11, "rev-vdW-DF2": 1.14, "RPBE": 1.12}, "free_atom's_unpaired_electrons": {"r²SCAN+rVV10": 1.0, "PBEsol": 1.0, "rev-vdW-DF2": 1.0, "RPBE": 1.0}, "bulk_metal_cohesive_energy_eV": {"r²SCAN+rVV10": 4.14, "PBEsol": 4.08, "rev-vdW-DF2": 3.6, "RPBE": 3.04}, "in_r²SCAN+rVV10": {"surface_cell_ang": [[2.752, 0.0], [1.376, 2.383]], "bulk_metal": "fcc, with a = 3.561 Å", "principal_strains_of_the_layers_percent": {"against its own fcc (111)": [9.3, 9.3]}, "clean_slab": {"work_function_eV": 5.07}, "with 1 layer": {"neighbours_beneath_from_the_first_layer_up": ["3 Re at 2.64 Å, and straight above Re at a depth of 4.22 Å"], "top_layer's_other_places_over_this_one_eV": {"3 Re at 2.65 Å": 0.04}, "bader_charges_from_the_first_layer_up_e": [-0.06], "Hirshfeld_moments_from_the_first_layer_up_muB": [0.0], "top_layer's_d_band_centre_within_-10_to_8_eV_of_the_Fermi_level_eV": -2.53, "work_function_eV": 4.6, "atoms_ang": ["Re 0.000 0.000 2.000", "Re 2.752 1.589 4.226", "Re 0.000 0.000 6.489", "Re 2.752 1.588 8.670", "Re 0.001 0.000 10.948", "Re 2.753 1.588 13.120", "Re 0.001 -0.001 15.416", "Re 2.753 1.588 17.533", "Cu 4.128 2.382 19.638"]}, "with 2 layers": {"neighbours_beneath_from_the_first_layer_up": ["3 Re at 2.66 Å, and straight above Re at a depth of 4.25 Å", "3 Cu at 2.45 Å"], "top_layer's_other_places_over_this_one_eV": {"3 Cu at 2.46 Å, and straight above Re at a depth of 4.01 Å": 0.02}, "bader_charges_from_the_first_layer_up_e": [0.0, -0.04], "Hirshfeld_moments_from_the_first_layer_up_muB": [0.0, 0.0], "top_layer's_d_band_centre_within_-10_to_8_eV_of_the_Fermi_level_eV": -2.43, "work_function_eV": 4.26, "atoms_ang": ["Re 0.000 0.000 2.000", "Re 2.752 1.589 4.226", "Re 0.000 0.000 6.491", "Re 2.752 1.589 8.669", "Re 0.000 0.000 10.953", "Re 2.752 1.588 13.120", "Re 0.000 0.000 15.429", "Re 2.752 1.588 17.547", "Cu 4.127 2.383 19.676", "Cu 5.503 3.177 21.542"]}, "with 3 layers": {"neighbours_beneath_from_the_first_layer_up": ["3 Re at 2.66 Å, and straight above Re at a depth of 4.25 Å", "3 Cu at 2.49 Å", "3 Cu at 2.46 Å, and straight above Re at a depth of 5.93 Å"], "top_layer's_other_places_over_this_one_eV": {"3 Cu at 2.46 Å, and straight above Cu at a depth of 3.81 Å": 0.02}, "bader_charges_from_the_first_layer_up_e": [-0.02, 0.02, -0.03], "Hirshfeld_moments_from_the_first_layer_up_muB": [0.0, 0.0, 0.0], "top_layer's_d_band_centre_within_-10_to_8_eV_of_the_Fermi_level_eV": -2.28, "work_function_eV": 4.56, "atoms_ang": ["Re 0.000 0.000 2.000", "Re 2.752 1.589 4.226", "Re 0.000 0.000 6.491", "Re 2.752 1.589 8.670", "Re 0.000 0.000 10.953", "Re 2.752 1.588 13.122", "Re 0.001 -0.001 15.429", "Re 2.753 1.588 17.548", "Cu 4.129 2.382 19.679", "Cu 5.506 3.175 21.600", "Cu 6.882 3.970 23.479"]}, "with the buried layer": {"top_atoms_ang": ["Re 2.752 1.595 13.193", "Re 0.000 0.007 15.324", "Cu 2.752 1.596 17.484", "Re 5.503 3.186 19.590"]}}, "run_times": ["r²SCAN+rVV10 relaxation of a bulk metal in the DFT code, 2 runs (1 to 2 atoms): 8 to 15 s each on 8 vCPUs (AMD EPYC).", "r²SCAN+rVV10 relaxation of a clean slab (8 atoms): 96 s on 16 vCPUs (AMD EPYC).", "r²SCAN+rVV10 relaxation of whole layers, with the search for lower states, in the DFT code, 8 runs (9 to 11 atoms): 137 to 290 s each on 8 vCPUs (AMD EPYC).", "r²SCAN+rVV10 relaxation of whole layers from a shifted start, with no symmetry, in the DFT code, 4 runs (9 to 11 atoms): 47 to 69 s each on 8 vCPUs (AMD EPYC).", "PBEsol relaxation of a bulk metal in the DFT code, 2 runs (1 to 2 atoms): 7 to 9 s each on 8 vCPUs (AMD EPYC).", "PBEsol relaxation of a clean slab (8 atoms): 9 s on 16 vCPUs (AMD EPYC).", "PBEsol relaxation of whole layers, with the search for lower states, in the DFT code, 4 runs (9 to 11 atoms): 52 to 125 s each on 8 vCPUs (AMD EPYC).", "PBEsol relaxation of whole layers from a shifted start, with no symmetry, in the DFT code, 4 runs (9 to 11 atoms): 30 to 46 s each on 8 vCPUs (AMD EPYC).", "rev-vdW-DF2 relaxation of a bulk metal in the DFT code, 2 runs (1 to 2 atoms): 8 to 11 s each on 8 vCPUs (AMD EPYC).", "rev-vdW-DF2 relaxation of a clean slab (8 atoms): 9 s on 16 vCPUs (AMD EPYC).", "rev-vdW-DF2 relaxation of whole layers, with the search for lower states, in the DFT code, 4 runs (9 to 11 atoms): 70 to 188 s each on 8 vCPUs (AMD EPYC).", "rev-vdW-DF2 relaxation of whole layers from a shifted start, with no symmetry, in the DFT code, 4 runs (9 to 11 atoms): 36 to 59 s each on 8 vCPUs (AMD EPYC).", "RPBE relaxation of a bulk metal in the DFT code, 2 runs (1 to 2 atoms): 6 to 8 s each on 8 vCPUs (AMD EPYC).", "RPBE relaxation of a clean slab (8 atoms): 6 s on 16 vCPUs (AMD EPYC).", "RPBE relaxation of whole layers, with the search for lower states, in the DFT code, 4 runs (9 to 11 atoms): 60 to 116 s each on 8 vCPUs (AMD EPYC).", "RPBE relaxation of whole layers from a shifted start, with no symmetry, in the DFT code, 4 runs (9 to 11 atoms): 41 to 53 s each on 8 vCPUs (AMD EPYC).", "r²SCAN+rVV10 single point of a clean slab, with the search for lower states, in the DFT code (8 atoms): 92 s on 16 vCPUs (AMD EPYC).", "r²SCAN+rVV10 states of a free atom in the DFT code (1 atoms): 31 s on 8 vCPUs (AMD EPYC).", "PBEsol single point of a clean slab, with the search for lower states, in the DFT code (8 atoms): 35 s on 16 vCPUs (AMD EPYC).", "PBEsol states of a free atom in the DFT code (1 atoms): 11 s on 8 vCPUs (AMD EPYC).", "rev-vdW-DF2 single point of a clean slab, with the search for lower states, in the DFT code (8 atoms): 41 s on 16 vCPUs (AMD EPYC).", "rev-vdW-DF2 states of a free atom in the DFT code (1 atoms): 23 s on 8 vCPUs (AMD EPYC).", "RPBE single point of a clean slab, with the search for lower states, in the DFT code (8 atoms): 48 s on 16 vCPUs (AMD EPYC).", "RPBE states of a free atom in the DFT code (1 atoms): 11 s on 8 vCPUs (AMD EPYC)."]}